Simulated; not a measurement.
{"formula": "MgTi5S10", "space_group": "P-1", "property": "Bader charges", "method": {"name": "r²SCAN, with Bader's analysis of the density", "program": "our DFT code", "known_error": "In our tests on over 100 crystals, our DFT code's and VASP's mean charges of an element differed by 0.01 e in the median, and by about 0.3 e at most, in perchlorates, where our DFT code's match a calculation with all the electrons."}, "notes": ["Sites are numbered by element in the order of the structure's list, and are given only where an element's atoms differ by 0.05 e or more.", "A Bader charge is not an oxidation state: in a salt it's usually smaller, and in an alloy it also counts how the atoms share the space.", "Our own script averages the atoms' charges, and gives any maximum of the density on a bond between two like atoms of a non-metal or metalloid to those atoms.", "Electrons between the atoms, as in an electride, count as an atom's unless the density has a maximum there."], "values": {"mean_charges_e": {"Mg": 1.71, "Ti": 1.81, "S": -1.08}, "charges_of_unlike_sites_e": {"S1": -1.15, "S2": -0.97, "S3": -1.15, "S4": -1.15, "S5": -0.97}, "mean_basin_volumes_Å3": {"Mg": 5.7, "Ti": 8.9, "S": 26.2}}, "structure": {"cell": {"a": 5.936, "b": 7.042, "c": 8.512, "alpha": 109.54, "beta": 110.25, "gamma": 90.1}, "sites": [["Mg", "1a", 0, 0, 0], ["Ti", "1e", 0.5, 0.5, 0], ["Ti", "2i", 0.0979, 0.6932, 0.2136], ["Ti", "2i", 0.3092, 0.1033, 0.6], ["S", "2i", 0.014, 0.9638, 0.693], ["S", "2i", 0.193, 0.4408, 0.7057], ["S", "2i", 0.2114, 0.3579, 0.0912], ["S", "2i", 0.3828, 0.8364, 0.1074], ["S", "2i", 0.4145, 0.7614, 0.4982]], "relaxed_in": "r²SCAN", "starting_structure": "a guess, made by putting other elements into another crystal's structure, and relaxing or resizing it with learned potentials"}, "ground_state": {"method": "r²SCAN", "program": "our DFT code", "energy_above_hull_meV_per_atom": 2, "magnetic_order": "none"}, "notes_on_the_results": {"notes": ["The remaining notes are on the crystal's structure and ground state.", "The ground state's Fermi level lies about 0.4 eV above a gap of about 0.4 eV, with 2 electrons between them for every 16 atoms."]}, "run_times": {"this_property": ["Our DFT code, r²SCAN single point with Bader charges (16 atoms, 768 k-points): 63 s on 16 vCPUs (AMD EPYC)."]}}